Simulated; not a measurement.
{"material": "R-3m Ba₃V₂O₈(0001) on P-3m1 SnSe₂(0001)", "family": "junctions of semiconductors and insulators", "design": {"substrate": "SnSe2", "film": "Ba3V2O8", "fit": 1}, "method": "One abrupt interface between two stoichiometric slabs in vacuum, at 0 K, with the film strained to the substrate. Indices are on the axes of each space group's standard setting. Each crystal was relaxed beforehand in r²SCAN+rVV10 in VASP. The learned potential PET-MAD ranked its faces and endings, and with D3 chose the arrangement, and but for magnetic metals and some other magnets set the film's thinning and inner displacements and each slab's far face, which DFT holds as they are. r²SCAN+rVV10 in our DFT code (PAW, 480 eV, dipole correction) relaxed up to 6 Å on each side of the interface, and the same atoms of each slab alone, for up to three pairs of endings. The values are those of the pair with the highest work of separation less the cost of its two cuts, which is the potential's less what the bare slabs gain in DFT. Band edges are those of the unstrained bulk crystals in HSE06, plus any spin–orbit shift from r²SCAN in VASP, lined up by the atoms' potentials in each slab's middle, and followed to the interface along any field there.", "check_against_measurements": {"summary": "The valence offsets were compared with published measurements on 103 pairs, whatever face was measured, and the conduction offsets on 40, many of them derived from measured gaps. They were 0.91 and 0.93 eV off (root mean square). Half of the valence offsets were within 0.38 eV, but 19 missed by over 1 eV, and the worst by 3.9 eV. Sorted afterwards, those with a face that is said to be made neutral by a partly filled plane, or with a warning of a field, did no better than predicting no change, and those with a gap of over 6 eV were about 1.2 eV off. The work and the dipole are unchecked. About a fifth of the library was added after this comparison: most of its magnets, ordered alloys and semimetals, every crystal of over 24 atoms, and those with Pr, Nd or a noble gas.", "properties": {"valence offset": {"bar": "missed, with a mean error in a change of 0.92 eV, against a bar of 0.35 and 1.76 for predicting no change", "least_change_taken_as_resolved": "0.95 eV"}, "conduction offset": {"bar": "missed, with a mean error in a change of 0.70 eV, against a bar of 0.35 and 1.42 for predicting no change", "least_change_taken_as_resolved": "0.95 eV"}}}, "known_limit": "Our DFT code often warns that a k-mesh, which is shifted off Γ, lacks the crystal's symmetry. For 107 bulk crystals with that warning, the HSE06 gaps were within 0.1 eV of VASP's. Its effect on the slabs is untested.", "warnings": ["Nothing tests how far the two crystals would react in time, or whether this interface could be grown. Other faces, endings or oxygen contents can give very different values."], "substrate": {"formula": "SnSe2", "space_group": "P-3m1", "lattice_lengths_A": [3.835, 3.835, 6.22], "face": "(0001)", "cells_in_the_ending": 1, "outer_planes_before_relaxing": "Se, Sn at 1.6 Å", "on_the_relaxed_bare_face": "each element's outermost atom lies at a depth of 0.0 Å for Se and 1.6 Å for Sn", "hse06_gap_eV": 1.27, "r2scan_rvv10_gap_without_spin_orbit_coupling_eV": 0.89, "spin_orbit_coupling_included": true, "bare_ionisation_energy_eV": 6.45, "bare_electron_affinity_eV": 5.18}, "film": {"formula": "Ba3V2O8", "space_group": "R-3m", "lattice_lengths_A": [5.751, 5.751, 21.286], "face": "(0001)", "cells_in_the_ending": 1, "outer_planes_before_relaxing": "Ba, O₃ at 0.6 Å, V at 1.2 Å, BaO₂ at 2.7 Å", "on_the_relaxed_bare_face": "each element's outermost atom lies at a depth of 0.0 Å for Ba, 0.4 Å for O and 1.0 Å for V", "note": "The lattice lengths are the unstrained crystal's, and the bare levels the strained film's.", "hse06_gap_eV": 5.34, "r2scan_rvv10_gap_without_spin_orbit_coupling_eV": 4.16, "spin_orbit_coupling_included": true, "bare_ionisation_energy_eV": 5.5, "bare_electron_affinity_eV": 0.16}, "fit": "3 cells of Ba₃V₂O₈(0001) on 7 of SnSe₂(0001), with [10-10] along [5-4-10], in 89.1 Å² and 201 atoms; the film is strained by +1.8% and +1.8% in the plane and −0.9% along its normal", "values": {"valence_offset_eV": 0.17, "conduction_offset_eV": 4.24, "work_of_separation_J_per_m2": 0.25, "shortest_distance_across_A": 3.43, "interface_dipole_eV": -0.78, "alignment": "staggered (type II), with the lower conduction edge in SnSe₂ and the higher valence edge in Ba₃V₂O₈"}, "standard_errors": {}, "definitions": {"valence_offset_eV": "The film's valence edge less the substrate's.", "conduction_offset_eV": "The film's conduction edge less the substrate's.", "work_of_separation_J_per_m2": "The energy to part the interface into two relaxed slabs, with the film still strained.", "shortest_distance_across_A": "The shortest distance between an atom of the substrate and one of the film.", "interface_dipole_eV": "How far joining raises the film's levels against the substrate's, from where a common vacuum level puts them."}, "search": ["the learned potential PET-MAD, with D3's dispersion, relaxed 32 placings, and has a work of separation of 0.38 J/m² for this one", "SnSe₂ ends, before relaxing and in one cell of its face, in Se, Sn at 1.6 Å", "Ba₃V₂O₈ ends, before relaxing and in one cell of its face, in Ba, O₃ at 0.6 Å, V at 1.2 Å, BaO₂ at 2.7 Å"], "other_endings": [], "bonding": "shortest distance across 3.43 Å (Ba–Se, the film's atom first); contacts within 1.17 times their covalent radii and 0.7 Å of both atoms' shortest: Ba–Se 5.6 per nm² at 3.43–3.92 Å", "structure": {"cell_A": [[-1.917, 9.962, 0.0], [-7.669, -6.642, 0.0], [0.0, 0.0, 57.6]], "symbols": "Se Sn Se Se Sn Se Se Sn Se Se Sn Se Se Sn Se Se Sn Se Se Sn Se Se Sn Se Se Sn Se Se Sn Se Se Sn Se Se Sn Se Se Sn Se Se Sn Se Se Sn Se Se Sn Se Se Sn Se Se Sn Se Se Sn Se Se Sn Se Se Sn Se Se Sn Se Se Sn Se Se Sn Se Se Sn Se Se Sn Se Se Sn Se Se Sn Se Ba O O O V O Ba O V O O O Ba Ba O O O V O Ba O V O O O Ba Ba O O O V O Ba O V O O O Ba Ba O O O V O Ba O V O O O Ba Ba O O O V O Ba O V O O O Ba Ba O O O V O Ba O V O O O Ba Ba O O O V O Ba O V O O O Ba Ba O O O V O Ba O V O O O Ba Ba O O O V O Ba O V O O O Ba", "substrate_atoms": 84, "positions_from_the_learned_potential_A": [[-3.83, -2.21, 6.75], [-5.74, -3.32, 8.31], [-5.75, -1.1, 9.89], [-3.83, -2.21, 12.92], [-5.75, -3.32, 14.5], [-5.75, -1.11, 16.07], [-3.83, -2.21, 19.14], [-5.75, -3.32, 20.72], [-5.75, -1.11, 22.29], [-3.85, -2.22, 25.32], [-5.77, -3.31, 26.88], [-5.76, -1.12, 28.48], [-5.74, 1.11, 6.75], [-7.66, 0.0, 8.31], [-7.66, 2.22, 9.89], [-5.75, 1.11, 12.92], [-7.67, 0.0, 14.5], [-7.67, 2.21, 16.07], [-5.75, 1.11, 19.14], [-7.67, 0.0, 20.72], [-7.67, 2.21, 22.29], [-5.77, 1.08, 25.32], [-7.71, -0.0, 26.88], [-7.68, 2.23, 28.43], [-1.91, 1.11, 6.75], [-3.83, 0.0, 8.31], [-3.83, 2.22, 9.89], [-1.92, 1.11, 12.92], [-3.83, 0.0, 14.5], [-3.83, 2.21, 16.07], [-1.92, 1.11, 19.14], [-3.83, 0.0, 20.72], [-3.83, 2.21, 22.29], [-1.94, 1.1, 25.32], [-3.85, -0.03, 26.88], [-3.89, 2.22, 28.41], [-3.83, 4.43, 6.75], [-5.74, 3.32, 8.31], [-5.75, 5.54, 9.89], [-3.83, 4.43, 12.92], [-5.75, 3.32, 14.5], [-5.75, 5.53, 16.07], [-3.83, 4.43, 19.14], [-5.75, 3.32, 20.72], [-5.75, 5.53, 22.29], [-3.84, 4.45, 25.32], [-5.78, 3.33, 26.8], [-5.77, 5.51, 28.43], [-7.66, 4.43, 6.75], [-9.58, 3.32, 8.31], [-7.66, -4.42, 9.89], [-7.67, 4.43, 12.92], [0.0, 0.0, 14.5], [-7.67, -4.43, 16.07], [-7.67, 4.43, 19.14], [0.0, 0.0, 20.72], [-7.67, -4.43, 22.29], [-7.72, 4.44, 25.32], [-0.05, 0.0, 26.9], [-7.71, -4.43, 28.49], [-7.66, -2.21, 6.75], [-1.91, 3.32, 8.31], [-1.91, 5.54, 9.89], [-7.67, -2.21, 12.92], [-1.92, 3.32, 14.5], [-1.92, 5.53, 16.07], [-7.67, -2.21, 19.14], [-1.92, 3.32, 20.72], [-1.92, 5.53, 22.29], [-7.69, -2.21, 25.32], [-1.92, 3.31, 26.87], [-1.94, 5.55, 28.49], [-1.91, 7.75, 6.75], [-3.83, 6.64, 8.31], [-1.91, -1.1, 9.89], [-1.92, 7.75, 12.92], [-3.83, 6.64, 14.5], [-1.92, -1.11, 16.07], [-1.92, 7.75, 19.14], [-3.83, 6.64, 20.72], [-1.92, -1.11, 22.29], [-1.94, 7.76, 25.33], [-3.84, 6.66, 26.9], [-1.94, -1.11, 28.5], [-3.48, 5.56, 50.85], [-2.68, 8.15, 50.39], [-3.55, -1.95, 50.38], [-2.27, 0.53, 50.38], [-2.19, -1.08, 49.81], [-5.39, 0.03, 48.41], [-4.76, -3.29, 48.34], [-2.18, -1.08, 48.1], [-7.31, -5.5, 46.7], [-4.94, 6.25, 46.15], [-5.98, -4.58, 46.15], [-5.25, -1.58, 46.15], [-2.2, -1.08, 45.56], [-4.75, -3.29, 43.98], [-3.93, -0.66, 43.39], [-0.97, 0.22, 43.39], [-3.61, 7.18, 43.39], [-7.31, -5.5, 42.81], [-4.76, -3.29, 41.4], [-2.2, -1.08, 41.25], [-3.48, 5.57, 41.11], [-4.75, -3.29, 39.7], [-6.22, -2.6, 39.12], [-3.43, -2.36, 39.12], [-6.53, 5.06, 39.12], [-5.39, 0.03, 38.53], [-2.2, -1.08, 36.95], [-5.21, 5.98, 36.36], [-6.08, -4.21, 36.36], [-4.89, -1.68, 36.36], [-4.75, -3.29, 35.79], [-2.23, -1.12, 34.42], [-5.38, 0.06, 34.15], [-4.76, -3.29, 34.1], [-2.2, -1.08, 32.72], [-3.6, -0.3, 32.14], [-0.82, -0.23, 32.17], [-4.07, 7.28, 32.12], [-4.79, -3.22, 31.57], [-5.39, 0.02, 50.85], [-4.6, 2.62, 50.39], [-7.39, 2.48, 50.38], [-6.11, 4.96, 50.38], [-6.03, 3.35, 49.81], [-7.31, -5.5, 48.41], [-8.59, 1.14, 48.34], [-6.02, 3.35, 48.1], [-3.48, 5.57, 46.7], [-6.86, 0.72, 46.15], [-2.15, 6.49, 46.15], [-9.08, 2.85, 46.15], [-6.03, 3.35, 45.56], [-8.59, 1.14, 43.98], [-7.76, 3.77, 43.39], [-4.81, 4.64, 43.39], [-5.53, 1.64, 43.39], [-3.48, 5.57, 42.81], [-8.59, 1.14, 41.4], [-6.03, 3.35, 41.25], [-5.4, 0.03, 41.11], [-8.59, 1.14, 39.7], [-2.39, 8.46, 39.12], [-7.26, 2.07, 39.12], [-8.45, -0.48, 39.12], [-7.31, -5.5, 38.53], [-6.03, 3.35, 36.95], [-7.12, 0.45, 36.36], [-2.25, 6.86, 36.36], [-8.72, 2.75, 36.36], [-8.59, 1.14, 35.79], [-6.08, 3.37, 34.41], [-7.22, -5.53, 34.15], [-8.61, 1.15, 34.1], [-6.03, 3.35, 32.7], [-7.39, 4.19, 32.1], [-4.6, 4.12, 32.16], [-6.07, 1.74, 32.15], [-8.62, 1.07, 31.58], [-7.31, -5.51, 50.85], [-6.52, -2.92, 50.39], [-1.63, 3.59, 50.38], [-8.03, -0.57, 50.38], [-7.95, -2.18, 49.81], [-3.47, 5.57, 48.41], [-2.84, 2.24, 48.34], [-7.94, -2.18, 48.1], [-5.39, 0.03, 46.7], [-1.11, 1.82, 46.15], [-4.07, 0.96, 46.15], [-3.33, 3.95, 46.15], [-7.95, -2.18, 45.56], [-2.84, 2.24, 43.98], [-2.01, 4.88, 43.39], [-6.72, -0.89, 43.39], [-7.44, -3.89, 43.39], [-5.39, 0.03, 42.81], [-2.84, 2.25, 41.4], [-7.95, -2.18, 41.25], [-7.31, -5.5, 41.11], [-2.84, 2.24, 39.7], [-4.3, 2.93, 39.12], [-1.51, 3.17, 39.12], [-2.69, 0.63, 39.12], [-3.48, 5.57, 38.53], [-7.95, -2.18, 36.95], [-1.37, 1.55, 36.36], [-4.17, 1.32, 36.36], [-2.97, 3.86, 36.36], [-2.83, 2.24, 35.8], [-7.93, -2.15, 34.46], [-3.51, 5.56, 34.15], [-2.86, 2.23, 34.1], [-7.94, -2.17, 32.76], [-1.71, 5.17, 32.18], [-6.61, -1.28, 32.16], [-7.83, -3.78, 32.2], [-2.73, 2.25, 31.61]], "relaxed_positions_A": [[-3.83, -2.21, 6.75], [-5.74, -3.32, 8.31], [-5.75, -1.1, 9.89], [-3.83, -2.21, 12.92], [-5.75, -3.32, 14.5], [-5.75, -1.11, 16.07], [-3.83, -2.21, 19.14], [-5.75, -3.32, 20.72], [-5.75, -1.11, 22.29], [-3.84, -2.23, 25.36], [-5.77, -3.31, 26.93], [-5.76, -1.11, 28.52], [-5.74, 1.11, 6.75], [-7.66, 0.0, 8.31], [-7.66, 2.22, 9.89], [-5.75, 1.11, 12.92], [-7.67, 0.0, 14.5], [-7.67, 2.21, 16.07], [-5.75, 1.11, 19.14], [-7.67, 0.0, 20.72], [-7.67, 2.21, 22.29], [-5.77, 1.08, 25.34], [-7.7, -0.0, 26.93], [-7.66, 2.23, 28.47], [-1.91, 1.11, 6.75], [-3.83, 0.0, 8.31], [-3.83, 2.22, 9.89], [-1.92, 1.11, 12.92], [-3.83, 0.0, 14.5], [-3.83, 2.21, 16.07], [-1.92, 1.11, 19.14], [-3.83, 0.0, 20.72], [-3.83, 2.21, 22.29], [-1.93, 1.09, 25.35], [-3.85, -0.03, 26.93], [-3.89, 2.22, 28.44], [-3.83, 4.43, 6.75], [-5.74, 3.32, 8.31], [-5.75, 5.54, 9.89], [-3.83, 4.43, 12.92], [-5.75, 3.32, 14.5], [-5.75, 5.53, 16.07], [-3.83, 4.43, 19.14], [-5.75, 3.32, 20.72], [-5.75, 5.53, 22.29], [-3.82, 4.45, 25.34], [-5.77, 3.32, 26.83], [-5.76, 5.5, 28.47], [-7.66, 4.43, 6.75], [-9.58, 3.32, 8.31], [-7.66, -4.42, 9.89], [-7.67, 4.43, 12.92], [0.0, 0.0, 14.5], [-7.67, -4.43, 16.07], [-7.67, 4.43, 19.14], [0.0, 0.0, 20.72], [-7.67, -4.43, 22.29], [-7.72, 4.44, 25.34], [-0.04, 0.0, 26.95], [-7.69, -4.43, 28.53], [-7.66, -2.21, 6.75], [-1.91, 3.32, 8.31], [-1.91, 5.54, 9.89], [-7.67, -2.21, 12.92], [-1.92, 3.32, 14.5], [-1.92, 5.53, 16.07], [-7.67, -2.21, 19.14], [-1.92, 3.32, 20.72], [-1.92, 5.53, 22.29], [-7.68, -2.21, 25.35], [-1.92, 3.31, 26.92], [-1.93, 5.53, 28.53], [-1.91, 7.75, 6.75], [-3.83, 6.64, 8.31], [-1.91, -1.1, 9.89], [-1.92, 7.75, 12.92], [-3.83, 6.64, 14.5], [-1.92, -1.11, 16.07], [-1.92, 7.75, 19.14], [-3.83, 6.64, 20.72], [-1.92, -1.11, 22.29], [-1.94, 7.75, 25.36], [-3.84, 6.65, 26.95], [-1.94, -1.11, 28.55], [-3.47, 5.56, 50.85], [-2.68, 8.15, 50.38], [-3.55, -1.95, 50.38], [-2.27, 0.53, 50.38], [-2.19, -1.08, 49.81], [-5.39, 0.03, 48.41], [-4.75, -3.29, 48.34], [-2.18, -1.08, 48.1], [-7.31, -5.5, 46.7], [-4.94, 6.25, 46.14], [-5.98, -4.58, 46.15], [-5.25, -1.58, 46.15], [-2.2, -1.08, 45.56], [-4.75, -3.29, 43.98], [-3.92, -0.66, 43.38], [-0.97, 0.21, 43.39], [-3.61, 7.18, 43.39], [-7.31, -5.5, 42.81], [-4.75, -3.29, 41.39], [-2.19, -1.08, 41.25], [-3.47, 5.57, 41.11], [-4.75, -3.29, 39.69], [-6.22, -2.61, 39.12], [-3.42, -2.36, 39.12], [-6.52, 5.06, 39.12], [-5.39, 0.03, 38.53], [-2.19, -1.08, 36.95], [-5.2, 5.98, 36.35], [-6.08, -4.21, 36.36], [-4.88, -1.68, 36.36], [-4.75, -3.29, 35.8], [-2.23, -1.13, 34.38], [-5.4, 0.06, 34.17], [-4.74, -3.3, 34.09], [-2.2, -1.09, 32.68], [-3.64, -0.37, 32.09], [-0.86, -0.17, 32.13], [-3.99, 7.28, 32.07], [-4.8, -3.22, 31.63], [-5.39, 0.02, 50.85], [-4.59, 2.61, 50.38], [-7.38, 2.48, 50.38], [-6.11, 4.96, 50.38], [-6.03, 3.35, 49.81], [-7.3, -5.5, 48.41], [-8.59, 1.14, 48.34], [-6.02, 3.35, 48.1], [-3.47, 5.56, 46.7], [-6.86, 0.72, 46.14], [-2.14, 6.49, 46.15], [-9.08, 2.84, 46.15], [-6.03, 3.35, 45.56], [-8.58, 1.14, 43.98], [-7.76, 3.77, 43.38], [-4.8, 4.64, 43.39], [-5.52, 1.64, 43.39], [-3.47, 5.56, 42.81], [-8.59, 1.14, 41.39], [-6.03, 3.35, 41.25], [-5.39, 0.03, 41.11], [-8.58, 1.14, 39.69], [-2.38, 8.46, 39.12], [-7.26, 2.06, 39.12], [-8.44, -0.48, 39.12], [-7.31, -5.5, 38.53], [-6.03, 3.35, 36.95], [-7.12, 0.45, 36.35], [-2.25, 6.86, 36.36], [-8.72, 2.75, 36.36], [-8.59, 1.14, 35.8], [-6.09, 3.38, 34.35], [-7.21, -5.54, 34.17], [-8.59, 1.16, 34.09], [-6.03, 3.35, 32.63], [-7.43, 4.14, 32.03], [-4.63, 4.16, 32.09], [-6.02, 1.73, 32.09], [-8.64, 1.07, 31.64], [-7.31, -5.51, 50.85], [-6.51, -2.92, 50.38], [-1.63, 3.59, 50.38], [-8.02, -0.57, 50.38], [-7.94, -2.18, 49.81], [-3.47, 5.57, 48.41], [-2.84, 2.24, 48.34], [-7.93, -2.19, 48.1], [-5.39, 0.03, 46.7], [-1.1, 1.82, 46.14], [-4.06, 0.96, 46.15], [-3.33, 3.95, 46.15], [-7.95, -2.18, 45.56], [-2.83, 2.24, 43.98], [-2.01, 4.87, 43.38], [-6.72, -0.89, 43.39], [-7.44, -3.89, 43.39], [-5.39, 0.03, 42.81], [-2.84, 2.24, 41.39], [-7.94, -2.19, 41.25], [-7.31, -5.5, 41.11], [-2.83, 2.24, 39.69], [-4.3, 2.93, 39.12], [-1.51, 3.17, 39.12], [-2.69, 0.63, 39.12], [-3.47, 5.56, 38.53], [-7.95, -2.18, 36.95], [-1.37, 1.55, 36.35], [-4.16, 1.32, 36.36], [-2.97, 3.86, 36.36], [-2.83, 2.24, 35.8], [-7.89, -2.13, 34.41], [-3.52, 5.56, 34.17], [-2.86, 2.24, 34.1], [-7.93, -2.17, 32.71], [-1.74, 5.11, 32.14], [-6.64, -1.24, 32.09], [-7.77, -3.78, 32.15], [-2.72, 2.24, 31.66]], "largest_force_eV_per_A": 0.019}, "run_times": ["structure search with the learned potential PET-MAD and D3 (201 atoms): 567 s on 16 vCPUs (AMD EPYC).", "r²SCAN+rVV10 potentials and edges of a bulk crystal in our DFT code, 2 runs (3 to 13 atoms): 5 to 6 s each on 16 vCPUs (AMD EPYC, Intel Xeon).", "HSE06 band edges of a bulk crystal in our DFT code, 2 runs (3 to 13 atoms): 6 to 21 s each on 16 vCPUs (AMD EPYC).", "r²SCAN+rVV10 relaxation of a slab in our DFT code, 3 runs (84 to 201 atoms): 26 to 1,438 s each on 16 vCPUs (AMD EPYC).", "r²SCAN+rVV10 single point of a slab in our DFT code (201 atoms): 1,172 s on 60 vCPUs (Intel Xeon).", "r²SCAN+rVV10 single point of a slab in our DFT code, 2 runs (84 to 117 atoms): 81 to 168 s each on 16 vCPUs (AMD EPYC)."]}